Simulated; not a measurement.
{"series": "The slip by 1/2[1 -1 0] on (1 1 1), in the shuffle set in diamond-cubic Si, by normal strain", "what_changes": "the normal strain", "about": "These values are gathered from the members' own records, and the series may have further members that aren't given here. A pair of members is compared in the methods that have both. The methods disagree on it if two put it in opposite orders, each by more than any stated margin, and it's otherwise too close to tell if one is within that margin. Signs are counted likewise. A percentage is null where the mean size is within the margin. Agreement between methods doesn't show that they're right.", "quantities": [{"quantity": "the highest energy on the straight path, in mJ/m²", "methods_and_checks": [{"for": ["−3% of normal strain", "+3% of normal strain"], "about": "r²SCAN relaxed a member in the DFT code, with plane waves and PAW, and any other functional is a single point on that structure, scaled to its own volume but for HSE06 and TASK. The strain lies along the normal, with the plane's lattice held. Every functional's energy is at r²SCAN's constant normal stress, and counts the work done against that, which is most of the strain's effect, so their agreement on it says little. The energy of slip hasn't been checked against measurements. The effect of strain or of carriers hasn't been checked against measurements."}, {"for": ["none"], "about": "r²SCAN relaxed a member in the DFT code, with plane waves and PAW, and any other functional is a single point on that structure, scaled to its own volume but for HSE06 and TASK. The energy of slip hasn't been checked against measurements."}], "members": [{"member": "−3% of normal strain", "r2SCAN": 1753.0, "HSE06": 1841.0, "PBEsol": 1317.0, "LDA": 1357.0}, {"member": "none", "note": "In HSE06 the DFT code warned of small_band_overlap. That is a numerical caution on a cell with little or no gap, and not a finding.", "r2SCAN": 1842.0, "HSE06": 1927.0, "PBEsol": 1479.0, "LDA": 1512.0}, {"member": "+3% of normal strain", "r2SCAN": 1845.0, "HSE06": 1953.0, "PBEsol": 1528.0, "LDA": 1556.0}], "agreement": {"margin": 5.0, "all methods": {"on_each_member's_sign": {"agree": 3, "disagree": 0}, "on_each_pair's_order": {"agree": 2, "disagree": 0, "too_close_to_tell": 1}}, "HSE06 against r2SCAN": {"on_each_member's_sign": {"agree": 3, "disagree": 0}, "on_each_pair's_order": {"agree": 2, "disagree": 0, "too_close_to_tell": 1}, "mean_difference": 93.7, "mean_absolute_difference_as_percent_of_the_mean_size": 5.2, "mean_absolute_difference_in_changes_between_members_as_percent_of_their_mean_size": 25.0}, "PBEsol against r2SCAN": {"on_each_member's_sign": {"agree": 3, "disagree": 0}, "on_each_pair's_order": {"agree": 2, "disagree": 0, "too_close_to_tell": 1}, "mean_difference": -372.0, "mean_absolute_difference_as_percent_of_the_mean_size": 20.5, "mean_absolute_difference_in_changes_between_members_as_percent_of_their_mean_size": 129.3}, "LDA against r2SCAN": {"on_each_member's_sign": {"agree": 3, "disagree": 0}, "on_each_pair's_order": {"agree": 2, "disagree": 0, "too_close_to_tell": 1}, "mean_difference": -338.0, "mean_absolute_difference_as_percent_of_the_mean_size": 18.7, "mean_absolute_difference_in_changes_between_members_as_percent_of_their_mean_size": 116.3}}}, {"quantity": "the highest energy on the path that relaxes sideways, in mJ/m²", "methods_and_checks": [{"for": ["−3% of normal strain", "+3% of normal strain"], "about": "r²SCAN relaxed a member in the DFT code, with plane waves and PAW, and any other functional is a single point on that structure, scaled to its own volume but for HSE06 and TASK. The strain lies along the normal, with the plane's lattice held. Every functional's energy is at r²SCAN's constant normal stress, and counts the work done against that, which is most of the strain's effect, so their agreement on it says little. The energy of slip hasn't been checked against measurements. The effect of strain or of carriers hasn't been checked against measurements."}, {"for": ["none"], "about": "r²SCAN relaxed a member in the DFT code, with plane waves and PAW, and any other functional is a single point on that structure, scaled to its own volume but for HSE06 and TASK. The energy of slip hasn't been checked against measurements."}], "members": [{"member": "−3% of normal strain", "r2SCAN": 1676.0, "HSE06": 1758.0, "PBEsol": 1238.0, "LDA": 1276.0}, {"member": "none", "note": "In HSE06 the DFT code warned of small_band_overlap. That is a numerical caution on a cell with little or no gap, and not a finding.", "r2SCAN": 1771.0, "HSE06": 1855.0, "PBEsol": 1405.0, "LDA": 1436.0}, {"member": "+3% of normal strain", "r2SCAN": 1785.0, "HSE06": 1893.0, "PBEsol": 1467.0, "LDA": 1493.0}], "agreement": {"margin": 5.0, "all methods": {"on_each_member's_sign": {"agree": 3, "disagree": 0}, "on_each_pair's_order": {"agree": 3, "disagree": 0}}, "HSE06 against r2SCAN": {"on_each_member's_sign": {"agree": 3, "disagree": 0}, "on_each_pair's_order": {"agree": 3, "disagree": 0}, "mean_difference": 91.3, "mean_absolute_difference_as_percent_of_the_mean_size": 5.2, "mean_absolute_difference_in_changes_between_members_as_percent_of_their_mean_size": 23.9}, "PBEsol against r2SCAN": {"on_each_member's_sign": {"agree": 3, "disagree": 0}, "on_each_pair's_order": {"agree": 3, "disagree": 0}, "mean_difference": -374.0, "mean_absolute_difference_as_percent_of_the_mean_size": 21.4, "mean_absolute_difference_in_changes_between_members_as_percent_of_their_mean_size": 110.1}, "LDA against r2SCAN": {"on_each_member's_sign": {"agree": 3, "disagree": 0}, "on_each_pair's_order": {"agree": 3, "disagree": 0}, "mean_difference": -342.0, "mean_absolute_difference_as_percent_of_the_mean_size": 19.6, "mean_absolute_difference_in_changes_between_members_as_percent_of_their_mean_size": 99.1}}}]}